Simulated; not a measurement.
{"formula": "Fr2BrCl", "space_group": "R-3m", "property": "relaxed structure and formation energy", "method": {"name": "r²SCAN+rVV10", "program": "dft", "known_error": "On compounds with a large volume per atom in our tests, it missed measured formation enthalpies by 0.06 eV per atom and volumes by 1.7% on average."}, "notes": ["A learned potential took the relaxation's first steps, and DFT finished it. No distortion of lower symmetry was looked for, except any that an order of spins or orbitals brings, so the crystal may be unstable against one.", "The values with spin–orbit coupling rest on a further run, with no atom moved. All the others leave it out.", "The hull is built from a list of measured and predicted phases of these elements, in the same method. Most of those were relaxed by a learned potential and then loosely by DFT, which in a few left the potential's cell as it was.", "The formation energy is relative to bcc Fr (a calculated form, as the solid has never been made), solid Br₂ and Cl₂ molecules.", "Nearly all the compounds of Fr from which the hull is built are copies of like elements' compounds, so a missing competing phase is likelier than usual.", "Francium has no stable isotope, so this crystal is radioactive.", "The gap of a halide in r²SCAN+rVV10 is typically 25 to 35% too narrow, by our tests.", "With spin–orbit coupling a gap in r²SCAN+rVV10 is usually too narrow, so it needn't be nearer the real one than the gap without."], "values": {"formation_energy_eV_per_atom": -2.077, "energy_above_hull_meV_per_atom": 52, "band_gap_eV": 4.49, "gap_is_direct": false, "least_direct_gap_eV": 4.54, "density_g_per_cm3": 4.96, "volume_Å3_per_atom": 46.96, "magnetic_order": "none", "formation_energy_with_spin_orbit_eV_per_atom": -2.077, "band_gap_with_spin_orbit_eV": 4.28, "least_direct_gap_with_spin_orbit_eV": 4.36, "dimensions_of_bonding": 3, "is_polar": false, "nearest_neighbours_Å": {"Fr–Cl": 3.55, "Fr–Br": 3.67}, "neighbours": {"Fr": "3 Cl at 3.55 Å and 3 Br at 3.67 Å [FrCl₃Br₃ octahedron]", "Br": "6 Fr at 3.67 Å", "Cl": "6 Fr at 3.55 Å"}, "lowest_mixture_of_other_formulas": [{"formula": "FrBr", "space_group": "Pm-3m", "share_of_atoms": 0.5, "formation_energy_eV_per_atom": -1.992, "structure_is_by_analogy": true}, {"formula": "FrCl", "space_group": "Pm-3m", "share_of_atoms": 0.5, "formation_energy_eV_per_atom": -2.266, "structure_is_by_analogy": true}], "energy_above_that_mixture_meV_per_atom": 52}, "structure": {"cell": {"a": 5.102, "c": 24.995}, "sites": [["Fr", "6c", 0, 0, 0.2457], ["Br", "3a", 0, 0, 0], ["Cl", "3b", 0, 0, 0.5]], "relaxed_in": "r²SCAN+rVV10", "before_relaxation": {"source": "a guess, made by putting other elements into another crystal's structure, with its cell estimated from like compounds, by learned potentials and a fit to DFT's volumes", "space_group": "R-3m", "cell": {"a": 5.144, "c": 25.478}, "sites": [["Fr", "6c", 0, 0, 0.2455], ["Br", "3a", 0, 0, 0], ["Cl", "3b", 0, 0, 0.5]]}}, "notes_on_the_results": {"notes": ["Another structure of this formula, one built by analogy with a form of Cs₂BrCl, in space group P4/mmm, lies 44 meV per atom below the crystal. That structure has a formation energy of −2.121 eV per atom and 38.6 Å³ per atom, and is listed with 4 atoms in its primitive cell. On its own mesh of k-points, that structure's gap is 4.9 eV in r²SCAN+rVV10.", "The relaxed crystal is itself among the listed phases, one built by analogy with a form of Cs₂BrCl.", "No moments survive from a start with parallel spins.", "The band gap is indirect, from the zone-boundary point k = (0, 0.5, 1) to Γ. The least direct gap lies at Γ. Here k is in the reciprocal axes of the conventional cell."]}, "run_times": {"relaxation_and_ground_state": ["The learned potential PET-MAD, first guess at the structure, which DFT may not use (4 atoms): 18 s on 4 vCPUs (AMD EPYC).", "r²SCAN+rVV10 single point, 2 runs (4 atoms): 19 s (32 k-points) and 34 s (50 k-points, spin-polarised) on 4 vCPUs (Intel Xeon).", "r²SCAN+rVV10 relaxation, 3 runs (4 atoms): from 54 s (242 k-points, 2 steps) to 2.0 min (50 k-points, 9 steps) on 4 vCPUs (Intel Xeon), summing to 3.9 min.", "r²SCAN+rVV10 single point with band energies, 2 runs (4 atoms, 49 k-points): 13 s (bands at 36 k-points) and 15 s (bands at 8 k-points) on 4 vCPUs (Intel Xeon).", "r²SCAN+rVV10+SOC single point with band energies (4 atoms, 32 k-points, bands at 10 k-points): 64 s on 4 vCPUs (Intel Xeon).", "r²SCAN+rVV10+SOC single point with band energies (4 atoms, 32 k-points, with a search for the band edges over many further k-points): 19 s on 16 vCPUs (AMD EPYC).", "Together these used 32 vCPU-minutes."]}}